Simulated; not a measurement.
{"film": "amorphous Ga–Zn oxide (Ga:Zn = 1:1)", "defect": "one added F", "series": "Added F atoms in amorphous Ga–Zn oxide (Ga:Zn = 1:1), from site to site", "method": "Plane-wave PAW DFT in our DFT code, at the one k-point (¼, ¼, ¼) and at the film's own fixed lattice. r²SCAN found the structures, with the middle of a smooth cutoff at 330 eV in the searches and then at 540 eV. HSE06, DD-PBE0 and HISS are single points at those structures, at 510 eV. DD-PBE0 has 1/ε∞ = 0.306 of exact exchange, by the film's calculated ε∞, and HISS is a double range-separated hybrid. An even number of electrons was relaxed without spin, and then tested for a lower magnetic state in r²SCAN, but not in the hybrids. \"HSE06, relaxed\" is no single point, but has each structure converged again in HSE06. At each charge DFT relaxed starting structures about the site. Where a first round of those gave a form of the wanted sort, with an even number of electrons, a learned potential proposed more. The lowest form of that sort was taken, which needn't be the lowest in the cell. Where hops were searched, it then settled, step by step, into any lower minimum that it reaches with its charge kept, either over less than 0.2 eV or, if that minimum is no hop away, by a way no higher than its lowest hop. The film wasn't annealed about it. Only the ion F⁻ was searched, between the film's atoms or in the place of an O that it pushes out. The first starts lay within about 3.5 Å of the chosen O, and were followed wherever they relaxed to. A hop moves the defect by over 1.5 Å, or changes which anions are bonded to each other. It keeps its charge all the way, and in r²SCAN has a barrier back of at least 0.15 eV. Ways on which the charge leaves for a band weren't aimed at, and don't count. A move of under 2.5 Å counts only if the ion both loses a metal and gains one. Changing places with an O was hardly searched. A hop may only cross the void that it's in, and leaving that can take several times as much, so the lowest doesn't show how mobile it is. A hop's barrier is r²SCAN's highest saddle over the start, with no zero-point energy or correction for images. Where it has several, those within 0.1 eV of that one were tested too, and some lower ones, as where its prefactor is large. Its rate adds the waiting time over any of them that lengthens the wait by a quarter or more in some method. An untested one may still be the slowest. A rate is along that one way, and counts no time in any minimum but the start. A hop's end may fall further. A single hop may be undone, so these aren't the activation energies of diffusion. Climbing-image nudged elastic bands (NEBs) ran towards the likeliest neighbouring minima. A saddle was sought at each hump, and any that converged was relaxed down both sides, until saddles, or NEBs with no hump, joined the two ends, or a few rounds had run. The lowest hops found are given, with each sort of end in turn. Rates are from harmonic transition-state theory with quantum modes and no thermal expansion, times Skodje and Truhlar's tunnelling factor for a parabolic barrier. A prefactor is one saddle's rate divided by exp(−barrier/kT), so it includes the zero-point energy, which the barrier leaves out. Every method's rate has r²SCAN's prefactor, in which any other mode within 15 cm⁻¹ of zero counts as 15. The modes are the whole cell's, at the lower cutoff. Structures and charges are r²SCAN's. A way that was still unjoined after a few rounds of NEBs was dropped, unless those put it under every joined hop, in which case more were run. In, Ga and Zn count as bonded to O, F or N within 2.65, 2.35 and 2.5 Å, and to Cl within 0.35 more. Two anions are bonded within 2.1 Å, or 2.3 with Cl. A metal's count of O leaves out an added O₂. Its bond to O is broken or made if it passes that length by 0.15 Å on both sides.", "film's_making": "The film is modelled by 8 cubic, periodic and stoichiometric cells of 162 atoms, with no surface and no hydrogen of their own. A learned potential cooled each from a melt, at 10 K/ps from 1,900 to 700 K, at no pressure. r²SCAN relaxed the cells to zero pressure, though a cube keeps a shear stress of about 1 GPa, and aged them: it put a vacancy (neutral, and +2) or a proton at each O, or a hydride beside each metal atom, relaxed, undid that and relaxed again, and kept any form that was over 0.04 eV lower with no O–O or metal–metal bond. A wider search can still find lower ones. A sputtered or ALD film isn't made so, and its structure may differ.", "known_errors": "At 14 sites of seven such defects in two compositions, r²SCAN's search was repeated with about twice the starts and paths. Two, of F and Cl in an O's place, found lower starts and hadn't ended. Of the others' 14 lowest barriers, eight stayed within 0.05 eV, and six fell, by 3 to 23%, so a lower hop is often missed. Converged again in cells four times as large, in r²SCAN at the lower cutoff, 13 barriers moved by 0.06 eV (root mean square; 4% of their mean), and one of them by about 20%. Another, which moves 26 atoms, didn't converge there. At the same structures, 94 r²SCAN barriers, none of them O₂'s, differed in VASP by 0.05 eV (root mean square; 4% of their mean), and the oxide ion's by 9%. Against the RPA at the same structures, 131 barriers of F, Cl, N₂ and the oxide ion differed by 8% in r²SCAN, 4% in HSE06, 5% in DD-PBE0 and 14% in HISS (root mean squares, over their mean of 1.3 eV). These defects' prefactors weren't tested, and nor was the harmonic approximation.", "lab_check": "We know of no measured barrier or rate that is surely this defect's, so these values are unchecked.", "cell": {"atoms": "Ga36 Zn36 O90", "side_Å": 12.71, "film's_density_g/cm³": 5.17}, "site": "cell 3, site 78, an O that was chosen at random, apart from its cell's others", "charges": [{"charge": "−1", "start": {"it_is": "a fluoride ion", "its_anions": [{"atom": "F", "its_metals_(and_how_many_O_each_has)": "Zn at 1.87 Å (3 O), Zn at 2.02 Å (4 O)", "Bader_charge_e": -0.78}]}, "search": "21 relaxations at neighbouring places, 26 NEBs and 21 saddles, some of which may be the same", "hops": [{"hop": "F moves to another place", "its_move_Å": 4.72, "its_metals": {"kept": "none", "lost": "Zn2", "gained": "Zn2"}, "saddles_on_the_way": 1, "film's_change": {"furthest_move": "F by 4.72 Å", "move_over_0.5_Å": "1 F, 5 O and 3 Zn", "bonds_broken": "1 Ga–O and 3 Zn–O", "bonds_made": "2 Ga–O and 3 Zn–O"}, "saddle": {"its_unstable_mode_moves_most": "F", "its_anions": [{"atom": "F", "its_metals_(and_how_many_O_each_has)": "Zn at 2.04 Å (4 O), Zn at 2.21 Å (4 O), Zn at 2.22 Å (4 O)", "Bader_charge_e": -0.78}], "atoms_within_3.5_Å_of_the_moving_F_xyz": "F 0.00 0.00 0.00; Zn -2.02 -0.12 0.28; Zn 0.46 -0.66 2.05; Zn 0.03 -2.10 -0.74; O -0.95 -1.85 1.31; O 1.59 -1.34 -1.74; O -2.65 1.12 -1.09; Ga 1.47 0.23 -2.77; O 1.50 1.90 -2.07; O -2.33 0.79 2.06; O 1.61 0.76 2.70; O -0.19 0.11 -3.44", "imaginary_wavenumber_cm⁻¹": 91}, "end": {"it_is": "a fluoride ion", "its_anions": [{"atom": "F", "its_metals_(and_how_many_O_each_has)": "Zn at 1.96 Å (3 O), Zn at 1.99 Å (4 O)", "Bader_charge_e": -0.79}]}, "end_over_the_start_eV": {"r²SCAN": 1.04, "HSE06": 1.14, "DD-PBE0": 1.15, "HISS": 1.23, "HSE06, relaxed": 1.14}, "barrier_eV": {"r²SCAN": 1.5, "HSE06": 1.61, "DD-PBE0": 1.68, "HISS": 1.86, "HSE06, relaxed": 1.61}, "barrier's_range_across_methods": {"eV": 0.36, "percent_of_their_mean": 22}, "zero-point_change_eV": -0.07, "rates": {"100 °C": {"prefactor_THz": 84.0, "log10_of_the_rate_per_second": {"r²SCAN": -6.3, "HSE06": -7.8, "DD-PBE0": -8.7, "HISS": -11.2, "HSE06, relaxed": -7.9}, "range_in_decades": 4.8}, "250 °C": {"prefactor_THz": 62.0, "log10_of_the_rate_per_second": {"r²SCAN": -0.7, "HSE06": -1.7, "DD-PBE0": -2.4, "HISS": -4.1, "HSE06, relaxed": -1.8}, "range_in_decades": 3.4}, "400 °C": {"prefactor_THz": 54.0, "log10_of_the_rate_per_second": {"r²SCAN": 2.5, "HSE06": 1.7, "DD-PBE0": 1.2, "HISS": -0.2, "HSE06, relaxed": 1.6}, "range_in_decades": 2.7}}}, {"hop": "F moves to another place", "its_move_Å": 3.76, "its_metals": {"kept": "none", "lost": "Zn2", "gained": "GaZn"}, "saddles_on_the_way": 1, "film's_change": {"furthest_move": "F by 3.76 Å", "move_over_0.5_Å": "1 F, 3 O and 1 Zn", "bonds_broken": "1 Ga–O", "bonds_made": "1 Zn–O"}, "saddle": {"its_unstable_mode_moves_most": "F", "its_anions": [{"atom": "F", "its_metals_(and_how_many_O_each_has)": "Zn at 1.95 Å (4 O), Zn at 2.49 Å (4 O)", "Bader_charge_e": -0.81}], "atoms_within_3.5_Å_of_the_moving_F_xyz": "F 0.00 0.00 0.00; Zn -0.82 -0.93 1.51; Zn 1.51 1.53 -1.27; O 0.19 0.43 2.56; O 2.42 -0.17 -1.06; Ga 1.60 -1.77 -1.19; O 0.13 -1.67 -2.23; O -2.15 -1.76 0.30; Zn 0.42 2.27 1.84; O 0.09 1.58 -2.53; O 1.28 2.85 0.22; Zn -1.43 -2.50 -1.32; Ga 0.05 -0.09 -3.23; O 1.64 -2.79 0.40", "imaginary_wavenumber_cm⁻¹": 101}, "end": {"it_is": "a fluoride ion", "its_anions": [{"atom": "F", "its_metals_(and_how_many_O_each_has)": "Zn at 1.94 Å (4 O), Ga at 1.97 Å (4 O)", "Bader_charge_e": -0.8}]}, "end_over_the_start_eV": {"r²SCAN": 1.37, "HSE06": 1.5, "DD-PBE0": 1.55, "HISS": 1.69, "HSE06, relaxed": 1.5}, "barrier_eV": {"r²SCAN": 1.62, "HSE06": 1.74, "DD-PBE0": 1.8, "HISS": 1.94, "HSE06, relaxed": 1.74}, "barrier's_range_across_methods": {"eV": 0.32, "percent_of_their_mean": 18}, "zero-point_change_eV": -0.05, "rates": {"100 °C": {"prefactor_THz": 36.0, "log10_of_the_rate_per_second": {"r²SCAN": -8.4, "HSE06": -9.9, "DD-PBE0": -10.8, "HISS": -12.7, "HSE06, relaxed": -9.9}, "range_in_decades": 4.3}, "250 °C": {"prefactor_THz": 28.0, "log10_of_the_rate_per_second": {"r²SCAN": -2.2, "HSE06": -3.3, "DD-PBE0": -3.9, "HISS": -5.2, "HSE06, relaxed": -3.3}, "range_in_decades": 3.1}, "400 °C": {"prefactor_THz": 26.0, "log10_of_the_rate_per_second": {"r²SCAN": 1.2, "HSE06": 0.4, "DD-PBE0": -0.1, "HISS": -1.1, "HSE06, relaxed": 0.4}, "range_in_decades": 2.4}}}], "barriers_of_the_other_hops_that_were_found,_in_r²SCAN_at_the_lower_cutoff_eV": [1.79, 1.95, 2.01, 2.04, 2.21]}], "note_on_the_runs": "A run of rough relaxations has up to four, with the time of all and the steps of the longest.", "run_times": ["rough r²SCAN relaxations of a search, in our DFT code, 6 runs (163 atoms): 73 to 1,154 s each on 4 vCPUs (AMD EPYC, Intel Xeon).", "rough r²SCAN bands, with their saddles and descents, in our DFT code, 26 runs (163 atoms): 285 to 5,428 s each on 4 vCPUs (AMD EPYC, AMD EPYC 9755, Intel Xeon).", "r²SCAN saddle search and single point, in our DFT code, 2 runs (163 atoms): 253 to 526 s each on 8 vCPUs (AMD EPYC 9755, Intel Xeon).", "single points in HSE06, DD-PBE0, HISS, with the search for lower states, in our DFT code, 4 runs (163 atoms): 37 to 38 s each on one H100.", "HSE06 saddle search and single point, in our DFT code, 2 runs (163 atoms): 25 to 26 s each on one H100.", "r²SCAN relaxation and single point, in our DFT code, 2 runs (163 atoms): 201 to 438 s each on 8 vCPUs (AMD EPYC 9755, Intel Xeon).", "HSE06 relaxation and single point, in our DFT code, 2 runs (163 atoms): 22 to 23 s each on one H100.", "the whole cell's rough r²SCAN force constants, by finite differences, in our DFT code, 3 runs (163 atoms): 182 to 184 s each on one H100."]}